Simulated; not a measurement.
{"formula": "Zr5Ga3O", "space_group": "P6_3/mcm", "property": "plasma frequency and Fermi velocity", "method": {"name": "r²SCAN", "program": "The DFT code and BoltzTraP2 26.3.1", "known_error": "In our tests on 28 metals, its plasma frequencies missed the measured ones by 13% in the median and were mostly too high, most of all in the magnets Fe and FeSn, at 1.7 and 2.6 times the measured."}, "notes": ["BoltzTraP2 interpolated the bands from 360 irreducible k-points. The sums over the Fermi surface are at 300 K, without spin–orbit coupling. The plasma frequency is Drude's, unscreened. All electrons are taken to have one mean free path λ, which isn't calculated. Correlations that make electrons heavier are left out."], "structure": {"cell": {"a": 8.041, "c": 5.711}, "sites": [["Zr", "4d", "1/3", "2/3", 0], ["Zr", "6g", 0.2343, 0, 0.25], ["Ga", "6g", 0.6, 0, 0.25], ["O", "2b", 0, 0, 0]], "relaxed_in": "r²SCAN", "starting_structure": "a guess, made by putting other elements into another crystal's structure, and relaxing or resizing it with learned potentials"}, "values": {"plasma_frequency_eV": 2.34, "rms_fermi_velocity_1e5_m_per_s": 2.54, "resistivity_times_mean_free_path_1e-16_ohm_m2": 25.1, "lowest_plasma_frequency_eV": 2.06, "highest_plasma_frequency_eV": 2.82, "resistivity_times_mean_free_path_along_best_axis_1e-16_ohm_m2": 16.4, "resistivity_times_mean_free_path_along_worst_axis_1e-16_ohm_m2": 34.1}, "ground_state": {"method": "r²SCAN", "program": "dft", "energy_above_hull_meV_per_atom": 0, "magnetic_order": "none"}, "notes_on_the_results": {"notes": ["The plasma frequency is 2.06 eV in the ab plane and 2.82 along c, with a root mean square of 2.34. On their own k-mesh, these sums have 0.58 states per eV and atom at the Fermi level.", "The resistivity times λ is 34.1 × 10⁻¹⁶ Ω m² in the ab plane and 16.4 along c, with a harmonic mean of 25.1."]}, "run_times": {"this_property": ["r²SCAN single point with band energies, 7 runs (18 atoms, 175 k-points): from 11 s (bands at 35 k-points) to 32 s (bands at 320 k-points) on 16 vCPUs (AMD EPYC), summing to 2.8 min.", "BoltzTraP2, band interpolation and Boltzmann transport, 4 runs (18 atoms, 9 bands): from 2 s (35 irreducible k-points) to 4 s (360 irreducible k-points) on 4 vCPUs (Intel Xeon), summing to 11 s.", "Together these used 45 vCPU-minutes."]}}